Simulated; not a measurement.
{"title": "Ordered monolayers of R–PO(OH)₂ (R = octadecyl) on bare Ru(0001)", "method": "Plane-wave PAW DFT in VASP 6.6.1, at 0 K with no vibrations. rev-vdW-DF2 relaxed the structures, and r²SCAN+rVV10, optB88-vdW and BEEF-vdW are single points on those. The three vdW-DFs use VASP's recommended PAW datasets at 500 eV, and r²SCAN+rVV10 harder ones at 600 eV. The single points have real-space projectors, a dipole correction and on a metal a finer mesh of k-points than the relaxations. Smearing is Gaussian, of 0.15 eV on a metal and otherwise 0.03, and energies are extrapolated to none. At each density, rigid molecules with extended chains were packed from random starts, the learned potential PET-MAD-S with D3 relaxed and varied the best of those, and DFT relaxed the lowest few. The free molecule is the lowest of up to four conformers, with its chain extended. A second search on the potential began from the lowest arrangements of the heads and their protons that it had found with ethyl tails.", "known_errors": "This kind of calculation missed our marks against measured monolayers, each of which was compared at its measured density, or else at the one with the lowest energy per molecule. For 33 layers the change of work function was off by 0.5 to 0.6 eV (69 to 87%, by the functional), mostly too negative, which is about as poor as guessing one value. Only 8 of those were measured from a clean face, and there rev-vdW-DF2 was off by 0.4 eV (56%). The tilts of 22 were off by 23° (109%), mostly too large. The thicknesses of 13 were off by 18%, and the densities of 18 by 19%, both mostly too small. The energies are unchecked. A second, harder search of 55 random layers found a packing over 0.1 eV lower for 3 of them, by up to 0.3 eV (16%). It moved their changes of work function, which depend strongly on the packing, by about 0.14 eV (12%) on average, and by up to 1.6 eV. Finer k-points moved 16 layers' energies by at most 0.02 eV (0.3% on average). The layer is a perfect crystal with at most three molecules in its cell, on a flat face. So small a cell can space the heads unevenly, which overstates a layer's crowding. A real layer has disordered chains, domains and pinholes, and may rebuild the face, as thiolates do on Cu, Ag and Au by binding adatoms. The search started from the stated form of the head, with acidic protons free to move, so another form may be lower. No barrier to forming the layer, or to its falling apart, was calculated. The energies leave out the entropy that a gas loses on binding, and any solvent, so they don't by themselves say which density forms. ", "face": {"name": "bare Ru(0001)", "made": "The slab was cut from the bulk crystal, with 4 atomic layers. The lowest 2 are held at the bulk's places. It keeps the lattice constants of r²SCAN+rVV10, and was relaxed again in each layer's own cell."}, "molecule": {"formula": "C₁₈H₃₉O₃P", "smiles": "OP(=O)(O)CCCCCCCCCCCCCCCCCC", "R": "octadecyl"}, "equation": "R–PO(OH)₂ → RPO₃H* + ½ H₂", "notation": "* marks what is on the face, and a negative energy is downhill from the clean face and the gas. A tilt is from the face's normal, and the thickness runs from the clean face's highest atom to each molecule's highest, both other than H, and is averaged over the cell's molecules. The change of work function is that of the vacuum level over the face, against that under the slab.", "layers": [{"molecules_per_nm²": 4.54, "area_per_molecule_Å²": 22.0, "molecules_in_the_cell": 2, "k_points": "5×9", "energy_of_the_equation_per_molecule_eV": {"rev-vdW-DF2": -3.56, "r²SCAN+rVV10": -3.93, "optB88-vdW": -4.26, "BEEF-vdW": -2.47}, "energy_per_area_in_rev-vdW-DF2_eV_per_nm²": -16.1, "change_of_work_function_eV": {"rev-vdW-DF2": -2.7, "r²SCAN+rVV10": -2.66, "optB88-vdW": -2.65, "BEEF-vdW": -2.47}, "work_function_of_the_clean_slab_eV": {"rev-vdW-DF2": 5.34, "r²SCAN+rVV10": 5.16, "optB88-vdW": 5.31, "BEEF-vdW": 5.23}, "tilt_of_each_tail_degrees": [40, 41], "thickness_Å": 20.7, "gauche_bonds_within_the_cell's_tails": 0, "each_molecule's_bonds_to_the_face_Å": ["O–Ru 2.20, O–Ru 2.23, O–Ru 2.39", "O–Ru 2.14, O–Ru 2.15, O–Ru 2.31"], "packings_relaxed_with_the_potential": 239, "DFT's_other_packings_above_it_eV_per_molecule": [0.13, 0.16, 0.2]}, {"molecules_per_nm²": 3.97, "area_per_molecule_Å²": 25.2, "molecules_in_the_cell": 1, "k_points": "8×9", "energy_of_the_equation_per_molecule_eV": {"rev-vdW-DF2": -3.51, "r²SCAN+rVV10": -3.83, "optB88-vdW": -4.2, "BEEF-vdW": -2.65}, "energy_per_area_in_rev-vdW-DF2_eV_per_nm²": -13.9, "change_of_work_function_eV": {"rev-vdW-DF2": -2.56, "r²SCAN+rVV10": -2.54, "optB88-vdW": -2.52, "BEEF-vdW": -2.35}, "work_function_of_the_clean_slab_eV": {"rev-vdW-DF2": 5.37, "r²SCAN+rVV10": 5.17, "optB88-vdW": 5.32, "BEEF-vdW": 5.23}, "tilt_of_each_tail_degrees": [47], "thickness_Å": 19.0, "gauche_bonds_within_the_cell's_tails": 0, "each_molecule's_bonds_to_the_face_Å": ["O–Ru 2.16, O–Ru 2.19, O–Ru 2.41"], "packings_relaxed_with_the_potential": 237, "DFT's_other_packings_above_it_eV_per_molecule": [0.15, 0.19]}, {"molecules_per_nm²": 3.17, "area_per_molecule_Å²": 31.5, "molecules_in_the_cell": 1, "k_points": "6×9", "energy_of_the_equation_per_molecule_eV": {"rev-vdW-DF2": -3.38, "r²SCAN+rVV10": -3.73, "optB88-vdW": -4.06, "BEEF-vdW": -2.4}, "energy_per_area_in_rev-vdW-DF2_eV_per_nm²": -10.7, "change_of_work_function_eV": {"rev-vdW-DF2": -2.22, "r²SCAN+rVV10": -2.22, "optB88-vdW": -2.19, "BEEF-vdW": -2.03}, "work_function_of_the_clean_slab_eV": {"rev-vdW-DF2": 5.38, "r²SCAN+rVV10": 5.16, "optB88-vdW": 5.32, "BEEF-vdW": 5.23}, "tilt_of_each_tail_degrees": [58], "thickness_Å": 15.7, "gauche_bonds_within_the_cell's_tails": 0, "each_molecule's_bonds_to_the_face_Å": ["O–Ru 2.17, O–Ru 2.18, O–Ru 2.37"], "packings_relaxed_with_the_potential": 240, "DFT's_other_packings_above_it_eV_per_molecule": [0.02, 0.07]}], "between_the_densities": {"molecules_per_nm²_with_the_lowest_energy_per_molecule": {"rev-vdW-DF2": 4.54, "r²SCAN+rVV10": 4.54, "optB88-vdW": 4.54, "BEEF-vdW": 3.97}, "one_density_is_within_0.05_eV_of_the_lowest_in_every_method": false, "energy_of_each_added_molecule_eV": {"from 3.17 to 3.97 per nm²": {"rev-vdW-DF2": -4.0, "r²SCAN+rVV10": -4.2, "optB88-vdW": -4.8, "BEEF-vdW": -3.7}, "from 3.97 to 4.54 per nm²": {"rev-vdW-DF2": -3.9, "r²SCAN+rVV10": -4.6, "optB88-vdW": -4.6, "BEEF-vdW": -1.2}}, "note": "An added molecule's energy is a small difference between two layers, which magnifies their errors several times."}, "structure_of_one_layer": {"molecules_per_nm²": 4.54, "cell_Å": [[-9.44, 2.336, 0.0], [0.0, -4.671, 0.0], [0.0, 0.0, 54.0]], "atoms_Å": ["Ru -6.74 -0.78 1.00 held", "Ru -5.39 -1.56 3.13 held", "Ru -6.75 -0.78 5.29", "Ru -5.37 -1.55 7.34", "Ru -8.09 1.56 1.00 held", "Ru -6.74 0.78 3.13 held", "Ru -8.08 1.56 5.29", "Ru -6.71 0.78 7.34", "Ru -4.05 -0.78 1.00 held", "Ru -2.70 -1.56 3.13 held", "Ru -4.05 -0.77 5.27", "Ru -2.73 -1.56 7.32", "Ru -5.39 -3.11 1.00 held", "Ru -4.05 0.78 3.13 held", "Ru -5.39 -3.12 5.28", "Ru -4.04 0.78 7.29", "Ru -1.35 -0.78 1.00 held", "Ru 0.00 -1.56 3.13 held", "Ru -1.35 -0.79 5.27", "Ru 0.00 -1.57 7.33", "Ru -2.70 -3.11 1.00 held", "Ru -1.35 -3.89 3.13 held", "Ru -2.70 -3.12 5.26", "Ru -1.36 -3.90 7.30", "Ru 0.00 -3.11 1.00 held", "Ru -8.09 -1.56 3.13 held", "Ru 0.01 -3.12 5.28", "Ru -8.09 -1.57 7.36", "O -6.51 0.90 9.56", "P -6.82 2.30 10.09", "O -8.07 2.98 9.56", "O -5.54 3.22 9.72", "C -6.85 2.22 11.91", "C -8.01 1.42 12.51", "C -7.86 1.16 14.02", "C -8.99 0.30 14.61", "C -8.84 -0.03 16.10", "C -9.97 -0.93 16.62", "C -9.84 -1.32 18.10", "C -10.96 -2.24 18.59", "C -10.84 -2.64 20.06", "C -11.97 -3.56 20.54", "C -11.84 -3.97 22.01", "C -12.97 -4.89 22.49", "C -12.84 -5.30 23.96", "C -13.96 -6.21 24.45", "C -13.82 -6.61 25.92", "C -14.95 -7.51 26.43", "C -14.79 -7.91 27.90", "C -15.94 -8.77 28.42", "H -5.81 4.21 9.78", "H -5.88 1.78 12.20", "H -6.84 3.26 12.29", "H -8.96 1.94 12.30", "H -8.09 0.45 11.97", "H -6.90 0.66 14.21", "H -7.81 2.13 14.56", "H -9.96 0.81 14.45", "H -9.05 -0.64 14.04", "H -7.87 -0.53 16.27", "H -8.80 0.90 16.69", "H -10.94 -0.43 16.46", "H -10.01 -1.85 16.00", "H -9.81 -0.41 18.72", "H -8.86 -1.83 18.26", "H -11.00 -3.15 17.95", "H -11.94 -1.74 18.43", "H -10.81 -1.74 20.69", "H -9.87 -3.15 20.22", "H -12.94 -3.06 20.38", "H -12.00 -4.47 19.90", "H -10.87 -4.48 22.17", "H -11.81 -3.07 22.64", "H -13.01 -5.80 21.85", "H -13.95 -4.38 22.34", "H -12.80 -4.39 24.59", "H -11.87 -5.81 24.11", "H -14.94 -5.70 24.31", "H -14.01 -7.12 23.82", "H -12.85 -7.13 26.06", "H -13.76 -5.70 26.54", "H -15.01 -8.42 25.80", "H -15.92 -6.99 26.30", "H -13.84 -8.45 28.02", "H -14.70 -7.00 28.52", "H -16.89 -8.22 28.39", "H -16.07 -9.67 27.80", "H -15.77 -9.09 29.46", "O -1.33 -3.84 9.44", "P -1.55 -2.43 9.96", "O -2.79 -1.70 9.47", "O -0.23 -1.54 9.62", "C -1.63 -2.60 11.74", "C -2.83 -3.48 12.12", "C -2.75 -3.92 13.58", "C -3.88 -4.85 13.99", "C -3.76 -5.29 15.45", "C -4.87 -6.22 15.90", "C -4.74 -6.63 17.36", "C -5.86 -7.54 17.84", "C -5.72 -7.94 19.30", "C -6.84 -8.86 19.78", "C -6.70 -9.26 21.25", "C -7.83 -10.17 21.73", "C -7.69 -10.57 23.19", "C -8.81 -11.49 23.68", "C -8.67 -11.90 25.14", "C -9.79 -12.80 25.64", "C -9.63 -13.22 27.10", "C -10.77 -14.11 27.59", "H -0.43 -0.55 9.70", "H -0.69 -3.07 12.06", "H -1.69 -1.61 12.22", "H -3.76 -2.92 11.93", "H -2.87 -4.36 11.46", "H -1.78 -4.43 13.75", "H -2.73 -3.04 14.24", "H -4.85 -4.34 13.84", "H -3.90 -5.74 13.33", "H -2.78 -5.79 15.59", "H -3.73 -4.40 16.10", "H -5.85 -5.72 15.74", "H -4.89 -7.12 15.26", "H -4.71 -5.72 18.00", "H -3.76 -7.13 17.51", "H -5.89 -8.45 17.21", "H -6.83 -7.04 17.68", "H -5.69 -7.04 19.93", "H -4.74 -8.45 19.45", "H -7.81 -8.36 19.63", "H -6.87 -9.77 19.15", "H -5.73 -9.76 21.40", "H -6.67 -8.35 21.88", "H -7.86 -11.08 21.09", "H -8.80 -9.66 21.57", "H -7.66 -9.67 23.82", "H -6.72 -11.08 23.34", "H -9.79 -10.98 23.53", "H -8.86 -12.39 23.04", "H -7.70 -12.41 25.28", "H -8.61 -10.99 25.77", "H -9.85 -13.70 25.00", "H -10.76 -12.28 25.51", "H -8.67 -13.75 27.22", "H -9.56 -12.32 27.73", "H -11.73 -13.57 27.54", "H -10.87 -15.01 26.97", "H -10.62 -14.43 28.63"]}, "run_times": ["rev-vdW-DF2 relaxation of a molecule in VASP, with the learned potential PET-MAD-S choosing the steps, 3 runs (61 atoms): 573 to 789 s each on 32 vCPUs (AMD EPYC).", "single points of a molecule in VASP, in rev-vdW-DF2, optB88-vdW, BEEF-vdW (61 atoms): 480 s on 32 vCPUs (AMD EPYC).", "single points of a molecule in VASP, in r²SCAN+rVV10 (61 atoms): 666 s on 32 vCPUs (Intel Xeon).", "rev-vdW-DF2 relaxation of a molecule in VASP, with the learned potential PET-MAD-S choosing the steps (2 atoms): 160 s on 8 vCPUs (AMD EPYC).", "single points of a molecule in VASP, in rev-vdW-DF2, optB88-vdW, BEEF-vdW (2 atoms): 206 s on 8 vCPUs (AMD EPYC).", "single points of a molecule in VASP, in r²SCAN+rVV10 (2 atoms): 183 s on 8 vCPUs (AMD EPYC).", "search over packings with the learned potential PET-MAD-S and D3, 6 runs (52 to 148 atoms): 262 to 1,621 s each on 32 vCPUs (AMD EPYC, Intel Xeon).", "rev-vdW-DF2 relaxation in VASP, with the learned potential PET-MAD-S choosing the steps, 15 runs (76 to 148 atoms): 1,103 to 34,038 s each on 32 vCPUs (AMD EPYC, Intel Xeon).", "rev-vdW-DF2 relaxation in VASP, with the learned potential PET-MAD-S choosing the steps, 8 runs (16 to 28 atoms): 642 to 7,475 s each on 16 vCPUs (AMD EPYC, Intel Xeon).", "single points in VASP, in rev-vdW-DF2, optB88-vdW, BEEF-vdW, 4 runs (76 to 148 atoms): 2,917 to 9,739 s each on 32 vCPUs (AMD EPYC).", "single points in VASP, in r²SCAN+rVV10, 6 runs (16 to 148 atoms): 3,459 to 13,355 s each on 32 vCPUs (AMD EPYC, Intel Xeon).", "single points in VASP, in rev-vdW-DF2, with spin, 3 runs (76 to 148 atoms): 690 to 4,642 s each on 32 vCPUs (AMD EPYC, Intel Xeon).", "single points in VASP, in rev-vdW-DF2, optB88-vdW, BEEF-vdW, 4 runs (16 to 28 atoms): 3,317 to 6,641 s each on 16 vCPUs (AMD EPYC, Intel Xeon).", "search over packings with the learned potential PET-MAD-S and D3, 12 runs (28 to 80 atoms): 126 to 682 s each on 16 vCPUs (AMD EPYC, Intel Xeon)."]}